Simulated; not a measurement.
{"formula": "LaMnIn4", "space_group": "Pmma", "property": "magnetic ground state among collinear orders", "method": {"name": "r²SCAN", "program": "dft", "known_error": "On metals of V to Ni other than oxides and halides in our tests, it told rightly whether a magnet has a net moment or is an antiferromagnet in 82 of 96, made strong magnets' net moments 14% too large on average, and gave moments to 13 of 22 that have no magnetic order. Its competing phases and elements may have used any of our builds. Put on one zero, their energies agreed within 0.13 meV per atom in nine of ten, but about one magnetic run in fifty ended in another state."}, "notes": ["The moments are spins alone, and a site's is that within a sphere whose radius is about 0.4 of its atom's shortest bond.", "A label such as In3 counts that element's sites, in the structure's order.", "Plain r²SCAN's moments in the antiferromagnetic metals that we tested were about right where the measured ones are large, but 1 to 2 μB too high where those are about 2 μB or less. Plain r²SCAN also gives moments, small or large, to many metals that have no magnetic order."], "caution": "Some of these results are doubtful; see the notes after them.", "values": {"magnetic_order": "antiferromagnetic", "kind_of_order_is_decided_in_this_method": true, "net_moment_μB_per_formula_unit": 0.0, "site_moments_μB": {"Mn": [3.59, -3.59], "In3": [0.04, -0.04]}, "list_of_orders": [{"order": "the ground state's order (spins opposed in none of the Mn–Mn pairs at 4.51 Å, all at 5.38 Å and all at 6.14 Å)", "energy_meV_per_magnetic_atom": -145}, {"order": "spins opposed in all of the Mn–Mn pairs at 4.51 Å, none at 5.38 Å and none at 6.14 Å", "energy_meV_per_magnetic_atom": -120}, {"order": "spins opposed in none of the Mn–Mn pairs at 4.51 Å, all at 5.38 Å and none at 6.14 Å", "energy_meV_per_magnetic_atom": -73}, {"order": "spins opposed in all of the Mn–Mn pairs at 4.51 Å, half at 5.38 Å and half at 6.14 Å", "energy_meV_per_magnetic_atom": -65}, {"order": "parallel spins", "energy_meV_per_magnetic_atom": 0}]}, "structure": {"cell": {"a": 8.526, "b": 4.508, "c": 7.653}, "sites": [["La", "2e", 0.25, 0, 0.3743], ["Mn", "2e", 0.25, 0, 0.7907], ["In", "2a", 0, 0, 0], ["In", "2f", 0.25, 0.5, 0.0527], ["In", "4j", 0.0668, 0.5, 0.6793]], "relaxed_in": "r²SCAN", "starting_structure": "a guess, made by putting other elements into a structure that a learned potential had relaxed, and scaling its cell"}, "ground_state": {"method": "r²SCAN", "program": "dft", "energy_above_hull_meV_per_atom": 75}, "notes_on_the_results": {"notes": ["By their coarse meshes of k-points, the list's energies can be several meV off.", "Another structure of this formula, one built by analogy with a form of LaNiIn₄, in space group Cmcm, lies 40 meV per atom below the crystal.", "Spins are parallel out to 4.51 Å, and opposed in all of the Mn–Mn pairs at 5.33 Å and in all at 6.16 Å. The spins form alternating (100) layers, 4.3 Å apart.", "This is the lowest state found from ten collinear starts. The list's distances and energies, per Mn, are from rougher runs with fewer k-points, on the structure relaxed from parallel spins. With the two compared states relaxed and with the full k-points, this state lies 146 meV per Mn below parallel spins. The list leaves out further states, from −60 up."]}}